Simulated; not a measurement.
{"series": "The wires of NbSi2 (C40) along [0001]", "what_changes": "the diameter, and with it the cross-section's shape and any surplus element", "about": "These values are gathered from the members' own records, and the series may have further members that aren't given here. A pair of members is compared in the methods that have both. The methods disagree on it if two put it in opposite orders, each by more than any stated margin, and it's otherwise too close to tell if one is within that margin. Signs are counted likewise. A percentage is null where the mean size is within the margin. Agreement between methods doesn't show that they're right.", "quantities": [{"quantity": "the ballistic conductance per area along [0001], in 1/(fΩ m²)", "methods_and_checks": ["Plane-wave DFT in VASP, for perfect, free-standing cuts through the crystal, relaxed in r²SCAN in their shortest repeat, and scaled to each other method's lattice. PBEsol+SOC has spin–orbit coupling. Sizes are nominal. The ballistic conductance counts the open channels at 300 K, and isn't a resistivity. It hasn't been checked against measurements."], "members": [{"member": "0.48 nm, of Nb3Si5", "note": "An atom moved by 1.7 Å from the ideal cut, so this has partly rebuilt itself, and may no longer have the named faces or the crystal's packing. In r²SCAN two starts ended in different states of the spins. In PBEsol, RPBE and PBEsol+SOC the conductance changes by over half within 0.1 eV of the chemical potential, so a small error in the levels would move it much.", "r²SCAN": 0.439, "PBEsol": 0.45, "RPBE": 0.438, "PBEsol+SOC": 0.45}, {"member": "0.65 nm, of Nb5Si10", "note": "An atom moved by 1.0 Å from the ideal cut, so this has partly rebuilt itself, and may no longer have the named faces or the crystal's packing.", "r²SCAN": 0.576, "PBEsol": 0.673, "RPBE": 0.647, "PBEsol+SOC": 0.607}, {"member": "0.87 nm, of Nb9Si18", "note": "An atom moved by 1.2 Å from the ideal cut, so this has partly rebuilt itself, and may no longer have the named faces or the crystal's packing. It has moments in r²SCAN, unlike the bulk in these runs. r²SCAN tends to overestimate a metal's moments, so they may be too large or spurious. The methods differ by over half on the largest moment, which is part of their spread. In r²SCAN two starts ended in different states of the spins, and this is the lowest that we found. In r²SCAN, PBEsol, RPBE and PBEsol+SOC the conductance changes by over half within 0.1 eV of the chemical potential, so a small error in the levels would move it much.", "r²SCAN": 0.137, "PBEsol": 0.2, "RPBE": 0.188, "PBEsol+SOC": 0.201}, {"member": "1.01 nm, of Nb12Si24", "note": "An atom moved by 1.0 Å from the ideal cut, so this has partly rebuilt itself, and may no longer have the named faces or the crystal's packing. It has moments in r²SCAN, unlike the bulk in these runs. r²SCAN tends to overestimate a metal's moments, so they may be too large or spurious. The methods differ by over half on the largest moment, which is part of their spread. Its moments gain only 7 meV, on few k-points, and weren't checked on denser ones, which removed some such gains in other wires.", "r²SCAN": 0.314, "PBEsol": 0.329, "RPBE": 0.325, "PBEsol+SOC": 0.336}], "agreement": {"margin": 0.01, "all methods": {"on_each_member's_sign": {"agree": 4, "disagree": 0}, "on_each_pair's_order": {"agree": 6, "disagree": 0}}, "PBEsol against r²SCAN": {"on_each_member's_sign": {"agree": 4, "disagree": 0}, "on_each_pair's_order": {"agree": 6, "disagree": 0}, "mean_difference": 0.0465, "mean_absolute_difference_as_percent_of_the_mean_size": 12.7, "mean_absolute_difference_in_changes_between_members_as_percent_of_their_mean_size": 21.2}, "RPBE against r²SCAN": {"on_each_member's_sign": {"agree": 4, "disagree": 0}, "on_each_pair's_order": {"agree": 6, "disagree": 0}, "mean_difference": 0.033, "mean_absolute_difference_as_percent_of_the_mean_size": 9.1, "mean_absolute_difference_in_changes_between_members_as_percent_of_their_mean_size": 17.8}, "PBEsol+SOC against r²SCAN": {"on_each_member's_sign": {"agree": 4, "disagree": 0}, "on_each_pair's_order": {"agree": 6, "disagree": 0}, "mean_difference": 0.032, "mean_absolute_difference_as_percent_of_the_mean_size": 8.7, "mean_absolute_difference_in_changes_between_members_as_percent_of_their_mean_size": 11.7}}}, {"quantity": "the excess energy over the bulk and any surplus element, for the nominal surface, in J/m²", "methods_and_checks": ["Plane-wave DFT in VASP, for perfect, free-standing cuts through the crystal, relaxed in r²SCAN in their shortest repeat, and scaled to each other method's lattice. PBEsol+SOC has spin–orbit coupling. Sizes are nominal. The ballistic conductance counts the open channels at 300 K, and isn't a resistivity. It hasn't been checked against measurements."], "members": [{"member": "0.48 nm, of Nb3Si5", "note": "An atom moved by 1.7 Å from the ideal cut, so this has partly rebuilt itself, and may no longer have the named faces or the crystal's packing. In r²SCAN two starts ended in different states of the spins. In PBEsol, RPBE and PBEsol+SOC the conductance changes by over half within 0.1 eV of the chemical potential, so a small error in the levels would move it much.", "r²SCAN": 2.0, "PBEsol": 2.24, "RPBE": 1.75}, {"member": "0.65 nm, of Nb5Si10", "note": "An atom moved by 1.0 Å from the ideal cut, so this has partly rebuilt itself, and may no longer have the named faces or the crystal's packing.", "r²SCAN": 1.95, "PBEsol": 2.19, "RPBE": 1.7}, {"member": "0.87 nm, of Nb9Si18", "note": "An atom moved by 1.2 Å from the ideal cut, so this has partly rebuilt itself, and may no longer have the named faces or the crystal's packing. It has moments in r²SCAN, unlike the bulk in these runs. r²SCAN tends to overestimate a metal's moments, so they may be too large or spurious. The methods differ by over half on the largest moment, which is part of their spread. In r²SCAN two starts ended in different states of the spins, and this is the lowest that we found. In r²SCAN, PBEsol, RPBE and PBEsol+SOC the conductance changes by over half within 0.1 eV of the chemical potential, so a small error in the levels would move it much.", "r²SCAN": 2.17, "PBEsol": 2.4, "RPBE": 1.91}, {"member": "1.01 nm, of Nb12Si24", "note": "An atom moved by 1.0 Å from the ideal cut, so this has partly rebuilt itself, and may no longer have the named faces or the crystal's packing. It has moments in r²SCAN, unlike the bulk in these runs. r²SCAN tends to overestimate a metal's moments, so they may be too large or spurious. The methods differ by over half on the largest moment, which is part of their spread. Its moments gain only 7 meV, on few k-points, and weren't checked on denser ones, which removed some such gains in other wires.", "r²SCAN": 2.15, "PBEsol": 2.39, "RPBE": 1.89}], "agreement": {"margin": 0.03, "all methods": {"on_each_member's_sign": {"agree": 4, "disagree": 0}, "on_each_pair's_order": {"agree": 5, "disagree": 0, "too_close_to_tell": 1}}, "PBEsol against r²SCAN": {"on_each_member's_sign": {"agree": 4, "disagree": 0}, "on_each_pair's_order": {"agree": 5, "disagree": 0, "too_close_to_tell": 1}, "mean_difference": 0.238, "mean_absolute_difference_as_percent_of_the_mean_size": 11.5, "mean_absolute_difference_in_changes_between_members_as_percent_of_their_mean_size": 3.7}, "RPBE against r²SCAN": {"on_each_member's_sign": {"agree": 4, "disagree": 0}, "on_each_pair's_order": {"agree": 5, "disagree": 0, "too_close_to_tell": 1}, "mean_difference": -0.255, "mean_absolute_difference_as_percent_of_the_mean_size": 12.3, "mean_absolute_difference_in_changes_between_members_as_percent_of_their_mean_size": 4.9}}}]}